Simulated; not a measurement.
{"series": "Thermal ALD from Ni(iPr-amd)2 and AlI3 and then H2", "what_changes": "the film or its face", "about": "These values are gathered from the members' own records, and the series may have further members that aren't given here. A pair of members is compared in the methods that have both. The methods disagree on it if two put it in opposite orders, each by more than any stated margin, and it's otherwise too close to tell if one is within that margin. Signs are counted likewise. A percentage is null where the mean size is within the margin. Agreement between methods doesn't show that they're right.", "quantities": [{"quantity": "the lowest temperature at which one dose of the precursor by itself leaves a C atom a nm² in broken ligands, in K", "methods_and_checks": ["Our own mean-field simulations of thermal ALD on one face of the film, every 25 °C from 50 to 650 °C, with rate constants from plane-wave DFT: rev-vdW-DF2's structures and vibrations, and each functional's single points. Doses are 10 Pa of the precursor for 2 s and 100 Pa of each co-reactant for 10 s. optB88-vdW is close kin to rev-vdW-DF2, and RPBE has no dispersion, which can give a molecule a false barrier to landing. The model has only the film's own surface and buries free carbon only where a quantity says so, so it can miss the decomposition that ends a real window. It assumes that by-products never return, so that an uphill cycle can run, that a dose of Si or B limits itself, and that just one layer of a compound film can react in a cycle, and mixes freely. It also assumes that H and a co-reactant's own species don't crowd the precursor's, though in DFT's layers they do. Many windows rest on that, so a note gives rev-vdW-DF2's value with shared crowding where it differs. Each cycle has its own list of steps, whose choice can change a carbon-bearing precursor's growth hundreds of times, and decide whether there is any. A full layer can jam, since a step's products need their whole size in it, which can give a false lack of growth. Growth can be very sensitive to those sizes: making one residue 7% smaller cut one cycle's a hundredfold, and giving fragments that differ only in H their own sizes, in place of one, moved some onsets by over 200 K, in several functionals alike. Growth counts as the film's where it's near its composition, the precursor doesn't go on depositing with its residues, and no one foreign solid stays favoured, with over one atom a nm² of its foreign elements on the face, through all the doses (in unlimited growth, the precursor's) of the last cycle, or of most of the last ones where they swing. One usually is after some dose, so a real film may be impure. Growth doesn't count as self-limited where a longer dose of the precursor, or of a co-reactant with Al or Zn, was found to raise the deposit steeply, to several layers. All four functionals put every checked deposition from a halide, a carbonyl or RuO4 too far uphill, by about half of its enthalpy's mean size, so a lack of growth, or etching, may be false even where they agree. This model missed our pass mark against published processes (70% of each outcome right, and temperatures within 50 K, better than guessing their median and 75% in order). So did an earlier version, whose cases guided its changes. It ran at its own doses, on flat faces, and is fitted to no case, but wasn't built blind to any. Growth counted, self-limited or not, at any temperature that the paper tried, unless one foreign solid stayed favoured. The figures are rev-vdW-DF2's. Its new cases are too few for a pass. Of 6 processes that grew the metal, it grew it in 3, but all of those are just old cases with one more dose. In 6 that grew an oxide or a nitride, it grew no metal, but nothing else either. For 7 precursors, its temperatures of decomposition were a mean 219 K from the published ones (42% of the absolute temperature; +162 K with its sign), or 120 K (23%; +40 K) if their carbon can become graphite, against 85 K for guessing their median. Many of the published ones are only upper bounds, and one is disputed. On the old cases, which are no test of the changes, it grew the metal in 19 of the 24 that did (RPBE in 4, and rev-vdW-DF2 in 2 if every adsorbate crowds every other), and wrongly in 3 of the 11 that didn't. It was off by 78 K (16%; +58 K) in 18 lowest reported temperatures of growth, against 47 K for guessing, and by 267 K (50%; +255 K) in 8 of decomposition, or 126 K (24%; +37 K) with graphite, against 86 K. Temperatures outside 50 to 650 °C count as those ends, and without graphite 9 of the 15 precursors didn't decompose below 650 °C. Most of the processes that grew the metal burn the ligands of Ru, Rh or Ir, and none confirms the model's growth from a chloride, or of a silicide or an aluminide. The model also missed our pass mark on published processes for Co, Cu, Ni, Pt, W and four nitrides, with no silicide or aluminide among them. They were listed beforehand, but the model was then changed after runs on closely related cycles, and a few weren't calculated. In rev-vdW-DF2 it grew the metal in 13 of 15 that did (7 if every adsorbate crowds every other, and 4 in RPBE), though two of those were only a Cu precursor's own decomposition. The count stayed at 13 until more of nitrogen's steps were added, which made it 14, but that came after these results had been seen, so the gain is no test. It grew the metal in just 2 of 12 more that had been set aside as poorer tests. It grew a conducting nitride in 2 of 10 that did, and only from 450 °C. Of 28 that gave an oxide, another nitride or nothing, it wrongly grew the conductor in 11 (4 with that crowding), and nothing in 14. With O₂ or O₃ as the only co-reactant, all 12 processes of Co, Cu, Ni and W really gave oxides, but it gave the metal in 7. It was off by a mean 122 K (23% of the absolute temperature; +89 K with its sign) in 11 lowest reported temperatures of growth, most of all on the nitrides, against 79 K for guessing their median. In 11 temperatures of decomposition, many only bounds and none on Cu or Ni, it was off by 264 K (51%; +264 K), or 135 K (26%; +84 K) with graphite, against 66 K. Those figures count as 650 °C the 2 that didn't grow below that, and the 7 that didn't decompose (1 with graphite)."], "members": [{"member": "NiAl(100)", "note": "None up to 923 K in RPBE. Perhaps lower in rev-vdW-DF2, r²SCAN+rVV10 and optB88-vdW. The precursor's carbon has no sink in the model's main runs, so any that stays shuts the face, and limits the growth by assumption. A lack of deposition by the precursor alone, or a window's upper end, is therefore no sign that it's stable. In the other limit, if its carbon can also become graphite with no barrier, which may be too easy, the precursor alone still stops up to 650 °C in rev-vdW-DF2. Other residues, or fragments that don't reach bare C, can still shut the face, so that is no sign of stability either.", "rev-vdW-DF2": 323.0, "r²SCAN+rVV10": 323.0, "optB88-vdW": 323.0}, {"member": "NiAl(110)", "note": "None up to 923 K in RPBE. Perhaps lower in rev-vdW-DF2, r²SCAN+rVV10 and optB88-vdW. As the precursor lands, a ligand already lets go of much of its hold on the metal, so its binding includes that, and its first barriers aren't those of the whole molecule. Whether a search finds such a form is partly chance, and can make similar precursors' binding differ by over 2 eV. The precursor's carbon has no sink in the model's main runs, so any that stays shuts the face, and limits the growth by assumption. A lack of deposition by the precursor alone, or a window's upper end, is therefore no sign that it's stable. In the other limit, if its carbon can also become graphite with no barrier, which may be too easy, the precursor alone first goes on depositing at 450 °C in rev-vdW-DF2. Only bare C atoms and chains become graphite, so any other fragments can jam the face, and delay that by over 100 K.", "rev-vdW-DF2": 323.0, "r²SCAN+rVV10": 323.0, "optB88-vdW": 323.0}, {"member": "Ni₂Al₃(10-11)", "note": "Perhaps lower in optB88-vdW and RPBE. With shared crowding, 323 K. As the precursor lands, a ligand already lets go of much of its hold on the metal, so its binding includes that, and its first barriers aren't those of the whole molecule. Whether a search finds such a form is partly chance, and can make similar precursors' binding differ by over 2 eV. The precursor's carbon has no sink in the model's main runs, so any that stays shuts the face, and limits the growth by assumption. A lack of deposition by the precursor alone, or a window's upper end, is therefore no sign that it's stable. In the other limit, if its carbon can also become graphite with no barrier, which may be too easy, the precursor alone still stops up to 650 °C in rev-vdW-DF2. Other residues, or fragments that don't reach bare C, can still shut the face, so that is no sign of stability either. Near or below the simulated amounts of N*, DFT's layers rebuild the face or react, so their saturation is unsure, and a real face may go on reacting.", "rev-vdW-DF2": 348.0, "r²SCAN+rVV10": 398.0, "optB88-vdW": 323.0, "RPBE": 323.0}], "agreement": {"margin": 25.0, "all methods but RPBE": {"on_each_member's_sign": {"agree": 3, "disagree": 0}, "on_each_pair's_order": {"agree": 0, "disagree": 0, "too_close_to_tell": 3}}, "all methods": {"on_each_member's_sign": {"agree": 3, "disagree": 0}, "on_each_pair's_order": {"agree": 0, "disagree": 0, "too_close_to_tell": 3}}, "r²SCAN+rVV10 against rev-vdW-DF2": {"on_each_member's_sign": {"agree": 3, "disagree": 0}, "on_each_pair's_order": {"agree": 0, "disagree": 0, "too_close_to_tell": 3}, "mean_difference": 16.7, "mean_absolute_difference_as_percent_of_the_mean_size": 5.0, "mean_absolute_difference_in_changes_between_members_as_percent_of_their_mean_size": null}, "optB88-vdW against rev-vdW-DF2": {"on_each_member's_sign": {"agree": 3, "disagree": 0}, "on_each_pair's_order": {"agree": 0, "disagree": 0, "too_close_to_tell": 3}, "mean_difference": -8.33, "mean_absolute_difference_as_percent_of_the_mean_size": 2.5, "mean_absolute_difference_in_changes_between_members_as_percent_of_their_mean_size": null}}}, {"quantity": "the width of the film's window of self-limited growth up to 400 °C, in K (25 for each temperature in it)", "methods_and_checks": ["Our own mean-field simulations of thermal ALD on one face of the film, every 25 °C from 50 to 650 °C, with rate constants from plane-wave DFT: rev-vdW-DF2's structures and vibrations, and each functional's single points. Doses are 10 Pa of the precursor for 2 s and 100 Pa of each co-reactant for 10 s. optB88-vdW is close kin to rev-vdW-DF2, and RPBE has no dispersion, which can give a molecule a false barrier to landing. The model has only the film's own surface and buries free carbon only where a quantity says so, so it can miss the decomposition that ends a real window. It assumes that by-products never return, so that an uphill cycle can run, that a dose of Si or B limits itself, and that just one layer of a compound film can react in a cycle, and mixes freely. It also assumes that H and a co-reactant's own species don't crowd the precursor's, though in DFT's layers they do. Many windows rest on that, so a note gives rev-vdW-DF2's value with shared crowding where it differs. Each cycle has its own list of steps, whose choice can change a carbon-bearing precursor's growth hundreds of times, and decide whether there is any. A full layer can jam, since a step's products need their whole size in it, which can give a false lack of growth. Growth can be very sensitive to those sizes: making one residue 7% smaller cut one cycle's a hundredfold, and giving fragments that differ only in H their own sizes, in place of one, moved some onsets by over 200 K, in several functionals alike. Growth counts as the film's where it's near its composition, the precursor doesn't go on depositing with its residues, and no one foreign solid stays favoured, with over one atom a nm² of its foreign elements on the face, through all the doses (in unlimited growth, the precursor's) of the last cycle, or of most of the last ones where they swing. One usually is after some dose, so a real film may be impure. Growth doesn't count as self-limited where a longer dose of the precursor, or of a co-reactant with Al or Zn, was found to raise the deposit steeply, to several layers. All four functionals put every checked deposition from a halide, a carbonyl or RuO4 too far uphill, by about half of its enthalpy's mean size, so a lack of growth, or etching, may be false even where they agree. This model missed our pass mark against published processes (70% of each outcome right, and temperatures within 50 K, better than guessing their median and 75% in order). So did an earlier version, whose cases guided its changes. It ran at its own doses, on flat faces, and is fitted to no case, but wasn't built blind to any. Growth counted, self-limited or not, at any temperature that the paper tried, unless one foreign solid stayed favoured. The figures are rev-vdW-DF2's. Its new cases are too few for a pass. Of 6 processes that grew the metal, it grew it in 3, but all of those are just old cases with one more dose. In 6 that grew an oxide or a nitride, it grew no metal, but nothing else either. For 7 precursors, its temperatures of decomposition were a mean 219 K from the published ones (42% of the absolute temperature; +162 K with its sign), or 120 K (23%; +40 K) if their carbon can become graphite, against 85 K for guessing their median. Many of the published ones are only upper bounds, and one is disputed. On the old cases, which are no test of the changes, it grew the metal in 19 of the 24 that did (RPBE in 4, and rev-vdW-DF2 in 2 if every adsorbate crowds every other), and wrongly in 3 of the 11 that didn't. It was off by 78 K (16%; +58 K) in 18 lowest reported temperatures of growth, against 47 K for guessing, and by 267 K (50%; +255 K) in 8 of decomposition, or 126 K (24%; +37 K) with graphite, against 86 K. Temperatures outside 50 to 650 °C count as those ends, and without graphite 9 of the 15 precursors didn't decompose below 650 °C. Most of the processes that grew the metal burn the ligands of Ru, Rh or Ir, and none confirms the model's growth from a chloride, or of a silicide or an aluminide. The model also missed our pass mark on published processes for Co, Cu, Ni, Pt, W and four nitrides, with no silicide or aluminide among them. They were listed beforehand, but the model was then changed after runs on closely related cycles, and a few weren't calculated. In rev-vdW-DF2 it grew the metal in 13 of 15 that did (7 if every adsorbate crowds every other, and 4 in RPBE), though two of those were only a Cu precursor's own decomposition. The count stayed at 13 until more of nitrogen's steps were added, which made it 14, but that came after these results had been seen, so the gain is no test. It grew the metal in just 2 of 12 more that had been set aside as poorer tests. It grew a conducting nitride in 2 of 10 that did, and only from 450 °C. Of 28 that gave an oxide, another nitride or nothing, it wrongly grew the conductor in 11 (4 with that crowding), and nothing in 14. With O₂ or O₃ as the only co-reactant, all 12 processes of Co, Cu, Ni and W really gave oxides, but it gave the metal in 7. It was off by a mean 122 K (23% of the absolute temperature; +89 K with its sign) in 11 lowest reported temperatures of growth, most of all on the nitrides, against 79 K for guessing their median. In 11 temperatures of decomposition, many only bounds and none on Cu or Ni, it was off by 264 K (51%; +264 K), or 135 K (26%; +84 K) with graphite, against 66 K. Those figures count as 650 °C the 2 that didn't grow below that, and the 7 that didn't decompose (1 with graphite)."], "members": [{"member": "NiAl(100)", "note": "The precursor's carbon has no sink in the model's main runs, so any that stays shuts the face, and limits the growth by assumption. A lack of deposition by the precursor alone, or a window's upper end, is therefore no sign that it's stable. In the other limit, if its carbon can also become graphite with no barrier, which may be too easy, the precursor alone still stops up to 650 °C in rev-vdW-DF2. Other residues, or fragments that don't reach bare C, can still shut the face, so that is no sign of stability either.", "rev-vdW-DF2": 0.0, "r²SCAN+rVV10": 0.0, "optB88-vdW": 0.0, "RPBE": 0.0}, {"member": "NiAl(110)", "note": "With shared crowding, 0 K. At 400 °C rev-vdW-DF2 favours solid C after Ni(iPr-amd)2, by 0.87 eV an atom; and AlN after AlI3, by 0.94 eV an atom. The model keeps such atoms on top, for another dose to remove, so a real film may be less pure, or that solid. As the precursor lands, a ligand already lets go of much of its hold on the metal, so its binding includes that, and its first barriers aren't those of the whole molecule. Whether a search finds such a form is partly chance, and can make similar precursors' binding differ by over 2 eV. The precursor's carbon has no sink in the model's main runs, so any that stays shuts the face, and limits the growth by assumption. A lack of deposition by the precursor alone, or a window's upper end, is therefore no sign that it's stable. In the other limit, if its carbon can also become graphite with no barrier, which may be too easy, the precursor alone first goes on depositing at 450 °C in rev-vdW-DF2. Only bare C atoms and chains become graphite, so any other fragments can jam the face, and delay that by over 100 K. In rev-vdW-DF2 at 400 °C a dose converts or removes nearly all of the main solid in the one layer within reach, so with a deeper reach it might go on.", "rev-vdW-DF2": 50.0, "r²SCAN+rVV10": 0.0, "optB88-vdW": 0.0, "RPBE": 0.0}, {"member": "Ni₂Al₃(10-11)", "note": "As the precursor lands, a ligand already lets go of much of its hold on the metal, so its binding includes that, and its first barriers aren't those of the whole molecule. Whether a search finds such a form is partly chance, and can make similar precursors' binding differ by over 2 eV. The precursor's carbon has no sink in the model's main runs, so any that stays shuts the face, and limits the growth by assumption. A lack of deposition by the precursor alone, or a window's upper end, is therefore no sign that it's stable. In the other limit, if its carbon can also become graphite with no barrier, which may be too easy, the precursor alone still stops up to 650 °C in rev-vdW-DF2. Other residues, or fragments that don't reach bare C, can still shut the face, so that is no sign of stability either. Near or below the simulated amounts of N*, DFT's layers rebuild the face or react, so their saturation is unsure, and a real face may go on reacting.", "rev-vdW-DF2": 0.0, "r²SCAN+rVV10": 0.0, "optB88-vdW": 0.0, "RPBE": 0.0}], "agreement": {"margin": 25.0, "all methods but RPBE": {"on_each_member's_sign": {"agree": 0, "disagree": 0, "too_close_to_tell": 3}, "on_each_pair's_order": {"agree": 0, "disagree": 0, "too_close_to_tell": 3}}, "all methods": {"on_each_member's_sign": {"agree": 0, "disagree": 0, "too_close_to_tell": 3}, "on_each_pair's_order": {"agree": 0, "disagree": 0, "too_close_to_tell": 3}}, "r²SCAN+rVV10 against rev-vdW-DF2": {"on_each_member's_sign": {"agree": 0, "disagree": 0, "too_close_to_tell": 3}, "on_each_pair's_order": {"agree": 0, "disagree": 0, "too_close_to_tell": 3}, "mean_difference": -16.7, "mean_absolute_difference_as_percent_of_the_mean_size": null, "mean_absolute_difference_in_changes_between_members_as_percent_of_their_mean_size": 100.0}, "optB88-vdW against rev-vdW-DF2": {"on_each_member's_sign": {"agree": 0, "disagree": 0, "too_close_to_tell": 3}, "on_each_pair's_order": {"agree": 0, "disagree": 0, "too_close_to_tell": 3}, "mean_difference": -16.7, "mean_absolute_difference_as_percent_of_the_mean_size": null, "mean_absolute_difference_in_changes_between_members_as_percent_of_their_mean_size": 100.0}, "RPBE against rev-vdW-DF2": {"on_each_member's_sign": {"agree": 0, "disagree": 0, "too_close_to_tell": 3}, "on_each_pair's_order": {"agree": 0, "disagree": 0, "too_close_to_tell": 3}, "mean_difference": -16.7, "mean_absolute_difference_as_percent_of_the_mean_size": null, "mean_absolute_difference_in_changes_between_members_as_percent_of_their_mean_size": 100.0}}}]}